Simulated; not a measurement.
{"formula": "Ca3Zn4", "space_group": "Cmcm", "property": "plasma frequency and Fermi velocity", "method": {"name": "r²SCAN", "program": "The DFT code and BoltzTraP2 26.3.1", "known_error": "In our tests on 28 metals, its plasma frequencies missed the measured ones by 13% in the median and were mostly too high, most of all in the magnets Fe and FeSn, at 1.7 and 2.6 times the measured."}, "notes": ["BoltzTraP2 interpolated the bands from 5341 irreducible k-points. The sums over the Fermi surface are at 300 K, without spin–orbit coupling. The plasma frequency is Drude's, unscreened. All electrons are taken to have one mean free path λ, which isn't calculated. Correlations that make electrons heavier are left out."], "caution": "The crystal's structure or ground state is in some doubt; see the notes after the results.", "structure": {"cell": {"a": 4.443, "b": 10.786, "c": 13.729}, "sites": [["Ca", "4c", 0, 0.0218, 0.25], ["Ca", "8f", 0, 0.2686, 0.6052], ["Zn", "4a", 0, 0, 0], ["Zn", "4c", 0, 0.3251, 0.25], ["Zn", "8f", 0, 0.4427, 0.0848]], "relaxed_in": "r²SCAN", "starting_structure": "a guess, made by putting other elements into another crystal's structure, and relaxing or resizing it with learned potentials"}, "values": {"plasma_frequency_eV": 3.67, "rms_fermi_velocity_1e5_m_per_s": 4.65, "resistivity_times_mean_free_path_1e-16_ohm_m2": 18.9, "lowest_plasma_frequency_eV": 2.09, "highest_plasma_frequency_eV": 4.6, "resistivity_times_mean_free_path_along_best_axis_1e-16_ohm_m2": 12.6, "resistivity_times_mean_free_path_along_worst_axis_1e-16_ohm_m2": 45.4}, "ground_state": {"method": "r²SCAN", "program": "dft", "energy_above_hull_meV_per_atom": 5, "magnetic_order": "none"}, "notes_on_the_results": {"notes": ["The plasma frequency is 4.60 eV along a, 3.87 along c and 2.09 along b, with a root mean square of 3.67. On their own k-mesh, these sums have 0.56 states per eV and atom at the Fermi level.", "The resistivity times λ is 12.6 × 10⁻¹⁶ Ω m² along a, 17.4 along c and 45.4 along b, with a harmonic mean of 18.9.", "The remaining notes are on the crystal's structure and ground state.", "Learned potentials relaxed some other structures of this formula and put them higher, and DFT didn't calculate them, so one may still be lower."]}, "run_times": {"this_property": ["r²SCAN single point with band energies, 13 runs (14 atoms, 180 k-points): from 12 s (bands at 60 k-points) to 86 s (bands at 2,092 k-points) on 16 vCPUs (AMD EPYC), summing to 9.1 min.", "BoltzTraP2, band interpolation and Boltzmann transport, 5 runs (14 atoms, 8 bands): from 4 s (303 irreducible k-points) to 23 s (2,092 irreducible k-points) on 4 vCPUs (AMD EPYC), summing to 45 s.", "BoltzTraP2, band interpolation and Boltzmann transport (14 atoms, 8 bands, 5,341 irreducible k-points): 80 s on 32 vCPUs (AMD EPYC).", "Together these used 3.2 vCPU-hours."]}}